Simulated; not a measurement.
{"material": "F-43m InAs(100) on Fm-3m MgSe(100)", "family": "junctions of semiconductors and insulators", "design": {"substrate": "MgSe", "film": "InAs", "fit": 1}, "method": "One abrupt interface between two stoichiometric slabs in vacuum, at 0 K, with the film strained to the substrate. Indices are on the axes of each space group's standard setting. Each crystal was relaxed beforehand in r²SCAN+rVV10 in VASP. The learned potential PET-MAD ranked its faces and endings, and with D3 chose the arrangement, and but for magnetic metals and some other magnets set the film's thinning and inner displacements and each slab's far face, which DFT holds as they are. r²SCAN+rVV10 in our DFT code (PAW, 480 eV, dipole correction) relaxed up to 6 Å on each side of the interface, and the same atoms of each slab alone, for up to three pairs of endings. The values are those of the pair with the highest work of separation less the cost of its two cuts, which is the potential's less what the bare slabs gain in DFT. Band edges are those of the unstrained bulk crystals in HSE06, plus any spin–orbit shift from r²SCAN in VASP, lined up by the atoms' potentials in each slab's middle, and followed to the interface along any field there.", "check_against_measurements": {"summary": "The valence offsets were compared with published measurements on 103 pairs, whatever face was measured, and the conduction offsets on 40, many of them derived from measured gaps. They were 0.91 and 0.93 eV off (root mean square). Half of the valence offsets were within 0.38 eV, but 19 missed by over 1 eV, and the worst by 3.9 eV. Sorted afterwards, those with a face that is said to be made neutral by a partly filled plane, or with a warning of a field, did no better than predicting no change, and those with a gap of over 6 eV were about 1.2 eV off. The work and the dipole are unchecked. About a fifth of the library was added after this comparison: most of its magnets, ordered alloys and semimetals, every crystal of over 24 atoms, and those with Pr, Nd or a noble gas.", "properties": {"valence offset": {"bar": "missed, with a mean error in a change of 0.92 eV, against a bar of 0.35 and 1.76 for predicting no change", "least_change_taken_as_resolved": "0.95 eV"}, "conduction offset": {"bar": "missed, with a mean error in a change of 0.70 eV, against a bar of 0.35 and 1.42 for predicting no change", "least_change_taken_as_resolved": "0.95 eV"}}}, "known_limit": "Our DFT code often warns that a k-mesh, which is shifted off Γ, lacks the crystal's symmetry. For 107 bulk crystals with that warning, the HSE06 gaps were within 0.1 eV of VASP's. Its effect on the slabs is untested.", "warnings": ["Nothing tests how far the two crystals would react in time, or whether this interface could be grown. Other faces, endings or oxygen contents can give very different values."], "caution": "Some of these results are doubtful; see the notes after them.", "substrate": {"formula": "MgSe", "space_group": "Fm-3m", "lattice_lengths_A": [5.451, 5.451, 5.451], "face": "(100)", "cells_in_the_ending": 1, "outer_planes_before_relaxing": "MgSe, MgSe at 2.7 Å", "on_the_relaxed_bare_face": "each element's outermost atom lies at a depth of 0.0 Å for Se and 0.2 Å for Mg", "hse06_gap_eV": 2.54, "r2scan_rvv10_gap_without_spin_orbit_coupling_eV": 2.47, "spin_orbit_coupling_included": true, "bare_ionisation_energy_eV": 5.5, "bare_electron_affinity_eV": 2.96}, "film": {"formula": "InAs", "space_group": "F-43m", "lattice_lengths_A": [6.088, 6.088, 6.088], "face": "(100)", "cells_in_the_ending": 2, "outer_planes_before_relaxing": "In, As₂ at 1.5 Å", "on_the_relaxed_bare_face": "each element's outermost atom lies at a depth of 0.0 Å for In and 0.2 Å for As", "note": "The lattice lengths are the unstrained crystal's, and the bare levels the strained film's.", "hse06_gap_eV": 0.29, "r2scan_rvv10_gap_without_spin_orbit_coupling_eV": 0.12, "spin_orbit_coupling_included": true, "bare_ionisation_energy_eV": 4.8, "bare_electron_affinity_eV": 4.51}, "fit": "4 cells of InAs(100) on 5 of MgSe(100), with [01-1] along [01-3], in 74.3 Å² and 134 atoms; the film is strained by +0.1% and +0.1% in the plane and −0.1% along its normal", "values": {"valence_offset_eV": 1.28, "conduction_offset_eV": -0.97, "work_of_separation_J_per_m2": 0.39, "shortest_distance_across_A": 2.82, "interface_dipole_eV": 0.58, "alignment": "straddling (type I), with the lower conduction edge in InAs and the higher valence edge in InAs"}, "standard_errors": {}, "definitions": {"valence_offset_eV": "The film's valence edge less the substrate's.", "conduction_offset_eV": "The film's conduction edge less the substrate's.", "work_of_separation_J_per_m2": "The energy to part the interface into two relaxed slabs, with the film still strained.", "shortest_distance_across_A": "The shortest distance between an atom of the substrate and one of the film.", "interface_dipole_eV": "How far joining raises the film's levels against the substrate's, from where a common vacuum level puts them."}, "search": ["the learned potential PET-MAD, with D3's dispersion, relaxed 32 placings of 2 pairs of endings, and has a work of separation of 0.42 J/m² for this one", "MgSe ends, before relaxing and in one cell of its face, in MgSe, MgSe at 2.7 Å", "InAs(100) is made neutral by a partly filled outer plane, and ends, before relaxing and in 2 cells of its face, in In, As₂ at 1.5 Å"], "other_endings": ["in the same DFT with InAs ending in As, In₂ at 1.5 Å, which ranks 0.22 J/m² behind: valence offset +0.92 eV, conduction offset −1.33 eV, dipole +0.43 eV and work of separation 0.31 J/m², with a bare ionisation energy of 5.01 eV for InAs and As–Se nearest across (its joined cell's furthest atom, of In, moved 1.08 Å; less sure, for a field in a slab and a rearranged bare slab)"], "bonding": "shortest distance across 2.82 Å (In–Se, the film's atom first); contacts within 1.17 times their covalent radii and 0.7 Å of both atoms' shortest: In–Se 2.7 per nm² at 2.82 Å, As–Mg 2.7 per nm² at 2.95 Å", "structure": {"cell_A": [[3.854, 7.709, 0.0], [-7.709, 3.854, 0.0], [0.0, 0.0, 56.0]], "symbols": "Mg Se Mg Se Mg Se Mg Se Mg Se Mg Se Mg Se Mg Se Mg Se Mg Se Mg Se Mg Se Mg Se Mg Se Mg Se Mg Se Mg Se Mg Se Mg Se Mg Se Mg Se Mg Se Mg Se Mg Se Mg Se Mg Se Mg Se Mg Se Mg Se Mg Se Mg Se Mg Se Mg Se Mg Se Mg Se In As As In In As As In In As As In In As As In In As As In In As As In In As As In In As As In In As As In In As As In In As As In In As As In In As As In In As As In In As As In In As As In", "substrate_atoms": 70, "positions_from_the_learned_potential_A": [[-3.85, 7.71, 7.58], [-1.92, 5.77, 7.37], [-1.93, 5.78, 10.1], [-3.86, 7.71, 10.21], [-3.85, 7.71, 12.9], [-1.93, 5.78, 12.9], [-1.93, 5.78, 15.62], [-3.85, 7.71, 15.62], [-3.85, 7.71, 18.35], [-1.93, 5.78, 18.35], [-1.97, 5.78, 21.04], [-3.85, 7.67, 21.18], [-3.87, 3.75, 24.13], [-1.86, 5.75, 24.03], [-3.85, 11.56, 7.58], [-1.92, 9.63, 7.37], [-1.93, 9.64, 10.1], [3.85, 7.71, 10.21], [-3.85, 11.56, 12.9], [-1.93, 9.64, 12.9], [-1.93, 9.64, 15.62], [-3.85, 11.56, 15.62], [-3.85, 11.56, 18.35], [-1.93, 9.64, 18.35], [-1.93, 9.64, 21.12], [-7.68, 3.89, 21.0], [-3.84, 7.82, 24.14], [-1.93, 9.64, 23.83], [0.01, 3.85, 7.58], [-5.78, 5.77, 7.37], [-5.78, 5.78, 10.1], [-0.0, 3.85, 10.21], [0.0, 3.85, 12.9], [-5.78, 5.78, 12.9], [-5.78, 5.78, 15.62], [0.0, 3.85, 15.62], [0.0, 3.85, 18.35], [-5.78, 5.78, 18.35], [-5.74, 5.79, 21.04], [0.0, 3.86, 21.05], [3.78, 7.66, 23.55], [-5.85, 5.82, 24.03], [0.01, 7.71, 7.58], [1.93, 5.77, 7.37], [1.93, 5.78, 10.1], [-0.0, 7.71, 10.21], [0.0, 7.71, 12.9], [1.93, 5.78, 12.9], [1.93, 5.78, 15.62], [0.0, 7.71, 15.62], [0.0, 7.71, 18.35], [1.93, 5.78, 18.35], [1.97, 5.75, 21.07], [-0.03, 7.68, 21.0], [0.0, 3.86, 23.65], [1.93, 5.8, 23.74], [-3.85, 3.85, 7.58], [-1.92, 1.92, 7.37], [-1.93, 1.93, 10.1], [-3.86, 3.85, 10.21], [-3.85, 3.85, 12.9], [-1.93, 1.93, 12.9], [-1.93, 1.93, 15.62], [-3.85, 3.85, 15.62], [-3.85, 3.85, 18.35], [-1.93, 1.93, 18.35], [-1.96, 1.96, 21.07], [-3.86, 3.9, 21.18], [0.08, 7.76, 23.55], [-1.92, 1.91, 23.74], [-4.82, 8.68, 48.63], [-3.71, 10.91, 48.52], [-5.94, 6.45, 48.52], [-3.87, 5.79, 46.92], [-0.01, 3.86, 46.92], [-0.98, 1.93, 45.38], [-4.82, 3.85, 45.38], [-4.82, 8.68, 43.87], [-6.75, 4.82, 43.87], [-3.86, 10.6, 42.35], [-5.79, 6.75, 42.35], [1.92, 7.71, 40.83], [-0.0, 3.86, 40.83], [-0.97, 1.93, 39.31], [-4.82, 3.86, 39.31], [-4.82, 8.68, 37.79], [-6.75, 4.82, 37.79], [-3.86, 10.6, 36.27], [-5.79, 6.75, 36.27], [1.92, 7.71, 34.75], [-1.93, 9.64, 34.75], [-0.97, 1.93, 33.23], [-4.82, 3.86, 33.23], [-4.82, 8.68, 31.71], [-6.75, 4.82, 31.71], [-3.82, 10.6, 30.18], [-5.76, 6.73, 30.23], [-3.86, 5.79, 28.66], [-0.0, 3.86, 28.77], [-1.19, 2.1, 27.18], [-4.46, 3.73, 27.02], [-6.59, 5.06, 26.62], [-2.9, 2.9, 48.63], [-1.78, 5.13, 48.52], [-0.16, 8.38, 48.52], [1.92, 7.71, 46.92], [-1.94, 9.64, 46.92], [-2.9, 7.71, 45.38], [0.96, 5.78, 45.38], [-2.9, 2.9, 43.87], [-0.97, 6.75, 43.87], [-1.93, 4.82, 42.35], [-0.0, 8.68, 42.35], [-3.86, 5.79, 40.83], [-1.93, 9.64, 40.83], [-2.9, 7.71, 39.31], [0.96, 5.79, 39.31], [-2.9, 2.9, 37.79], [-0.97, 6.75, 37.79], [-1.93, 4.82, 36.27], [-0.0, 8.68, 36.27], [-3.86, 5.79, 34.75], [-0.0, 3.86, 34.75], [-2.9, 7.71, 33.23], [0.96, 5.79, 33.23], [-2.9, 2.9, 31.71], [-0.97, 6.75, 31.71], [-1.95, 4.84, 30.23], [-0.04, 8.68, 30.18], [1.93, 7.72, 28.69], [-1.93, 9.64, 28.57], [-3.26, 7.85, 27.03], [1.19, 5.63, 27.18], [-1.12, 6.52, 26.62]], "relaxed_positions_A": [[-3.85, 7.71, 7.58], [-1.92, 5.77, 7.37], [-1.93, 5.78, 10.1], [-3.86, 7.71, 10.21], [-3.85, 7.71, 12.9], [-1.93, 5.78, 12.9], [-1.93, 5.78, 15.62], [-3.85, 7.71, 15.62], [-3.85, 7.71, 18.35], [-1.93, 5.78, 18.35], [-1.97, 5.77, 21.06], [-3.84, 7.67, 21.17], [-3.87, 3.75, 24.18], [-1.87, 5.75, 24.03], [-3.85, 11.56, 7.58], [-1.92, 9.63, 7.37], [-1.93, 9.64, 10.1], [3.85, 7.71, 10.21], [-3.85, 11.56, 12.9], [-1.93, 9.64, 12.9], [-1.93, 9.64, 15.62], [-3.85, 11.56, 15.62], [-3.85, 11.56, 18.35], [-1.93, 9.64, 18.35], [-1.93, 9.64, 21.14], [-7.68, 3.89, 21.0], [-3.85, 7.81, 24.18], [-1.93, 9.64, 23.85], [0.01, 3.85, 7.58], [-5.78, 5.77, 7.37], [-5.78, 5.78, 10.1], [-0.0, 3.85, 10.21], [0.0, 3.85, 12.9], [-5.78, 5.78, 12.9], [-5.78, 5.78, 15.62], [0.0, 3.85, 15.62], [0.0, 3.85, 18.35], [-5.78, 5.78, 18.35], [-5.75, 5.79, 21.06], [-0.0, 3.85, 21.05], [3.78, 7.66, 23.56], [-5.85, 5.81, 24.03], [0.01, 7.71, 7.58], [1.93, 5.77, 7.37], [1.93, 5.78, 10.1], [-0.0, 7.71, 10.21], [0.0, 7.71, 12.9], [1.93, 5.78, 12.9], [1.93, 5.78, 15.62], [0.0, 7.71, 15.62], [0.0, 7.71, 18.35], [1.93, 5.78, 18.35], [1.97, 5.75, 21.08], [-0.03, 7.68, 21.0], [-0.0, 3.86, 23.67], [1.92, 5.8, 23.74], [-3.85, 3.85, 7.58], [-1.92, 1.92, 7.37], [-1.93, 1.93, 10.1], [-3.86, 3.85, 10.21], [-3.85, 3.85, 12.9], [-1.93, 1.93, 12.9], [-1.93, 1.93, 15.62], [-3.85, 3.85, 15.62], [-3.85, 3.85, 18.35], [-1.93, 1.93, 18.35], [-1.97, 1.96, 21.08], [-3.87, 3.89, 21.17], [0.06, 7.76, 23.56], [-1.93, 1.91, 23.74], [-4.82, 8.68, 48.69], [-3.71, 10.91, 48.57], [-5.94, 6.45, 48.57], [-3.86, 5.79, 46.98], [-0.01, 3.86, 46.97], [-0.97, 1.93, 45.44], [-4.82, 3.85, 45.44], [-4.82, 8.68, 43.93], [-6.75, 4.82, 43.93], [-3.86, 10.6, 42.41], [-5.78, 6.75, 42.41], [1.93, 7.71, 40.89], [-0.0, 3.86, 40.89], [-0.96, 1.93, 39.37], [-4.82, 3.86, 39.37], [-4.82, 8.68, 37.85], [-6.75, 4.82, 37.85], [-3.86, 10.6, 36.33], [-5.78, 6.75, 36.33], [1.93, 7.71, 34.81], [-1.93, 9.64, 34.81], [-0.96, 1.93, 33.29], [-4.82, 3.86, 33.29], [-4.82, 8.68, 31.76], [-6.75, 4.82, 31.76], [-3.83, 10.61, 30.22], [-5.76, 6.73, 30.27], [-3.86, 5.79, 28.71], [-0.0, 3.86, 28.8], [-1.21, 2.1, 27.18], [-4.45, 3.72, 27.07], [-6.59, 5.06, 26.64], [-2.89, 2.9, 48.69], [-1.78, 5.13, 48.57], [-0.16, 8.38, 48.57], [1.92, 7.71, 46.98], [-1.94, 9.64, 46.97], [-2.9, 7.71, 45.44], [0.97, 5.78, 45.44], [-2.89, 2.9, 43.93], [-0.96, 6.75, 43.93], [-1.93, 4.82, 42.41], [-0.0, 8.68, 42.41], [-3.86, 5.79, 40.89], [-1.93, 9.64, 40.89], [-2.89, 7.71, 39.37], [0.96, 5.79, 39.37], [-2.89, 2.9, 37.85], [-0.96, 6.75, 37.85], [-1.93, 4.82, 36.33], [-0.0, 8.68, 36.33], [-3.86, 5.79, 34.81], [-0.0, 3.86, 34.81], [-2.89, 7.71, 33.29], [0.96, 5.79, 33.29], [-2.89, 2.9, 31.76], [-0.96, 6.75, 31.76], [-1.95, 4.84, 30.27], [-0.03, 8.68, 30.22], [1.93, 7.71, 28.71], [-1.93, 9.64, 28.62], [-3.27, 7.85, 27.07], [1.2, 5.62, 27.18], [-1.12, 6.51, 26.64]], "largest_force_eV_per_A": 0.052}, "notes_on_the_results": {"warnings": ["InAs's bare levels, and so the dipole, are those of its partly filled plane, and may be far from a real surface's. So may the line-up, where the crystals hardly bond.", "r²SCAN all but closes InAs's gap, so its edges are less sure.", "Alone, the slab of InAs has rearranged, moving an atom of In by 1.2 Å, much as in the joined cell. Its bare levels are that slab's, and the work is measured against it."]}, "run_times": ["structure search with the learned potential PET-MAD and D3 (134 atoms): 181 s on 16 vCPUs (Intel Xeon).", "r²SCAN+rVV10 potentials and edges of a bulk crystal in our DFT code, 2 runs (2 atoms): 4 to 5 s each on 16 vCPUs (AMD EPYC).", "HSE06 band edges of a bulk crystal in our DFT code, 2 runs (2 atoms): 6 s each on 16 vCPUs (AMD EPYC).", "r²SCAN+rVV10 relaxation of a slab in our DFT code, 5 runs (64 to 134 atoms): 59 to 297 s each on 16 vCPUs (Intel Xeon).", "r²SCAN+rVV10 single point of a slab in our DFT code, 5 runs (64 to 134 atoms): 92 to 895 s each on 16 vCPUs (Intel Xeon)."]}